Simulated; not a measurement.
{"formula": "SrAl3CmO7", "space_group": "Cmm2", "property": "Bader charges", "method": {"name": "r²SCAN, with Bader's analysis of the density", "program": "our DFT code", "known_error": "In our tests on over 100 crystals, our DFT code's and VASP's mean charges of an element differed by 0.01 e in the median, and by about 0.3 e at most, in perchlorates, where our DFT code's match a calculation with all the electrons."}, "notes": ["Sites are numbered by element in the order of the structure's list, and are given only where an element's atoms differ by 0.05 e or more.", "A Bader charge is not an oxidation state: in a salt it's usually smaller, and in an alloy it also counts how the atoms share the space.", "Our own script averages the atoms' charges, and gives any maximum of the density on a bond between two like atoms of a non-metal or metalloid to those atoms.", "The values leave out spin–orbit coupling.", "The remaining notes are on the crystal's structure and ground state.", "Nearly all the compounds of Cm from which the hull is built are copies of like elements' compounds, so a missing competing phase is likelier than usual.", "The gap in r²SCAN is typically 20 to 30% too narrow, by our tests.", "With spin–orbit coupling a gap in r²SCAN is usually too narrow, so it needn't be nearer the real one than the gap without.", "r²SCAN can choose the wrong magnetic order, or give one to a crystal that really has none."], "values": {"mean_charges_e": {"Sr": 1.65, "Al": 2.55, "Cm": 2.19, "O": -1.64}, "charges_of_unlike_sites_e": {"O1": -1.69, "O2": -1.64, "O3": -1.58, "O4": -1.57, "O5": -1.68, "O6": -1.66}, "mean_basin_volumes_Å3": {"Sr": 16.9, "Al": 3.5, "Cm": 17.7, "O": 16.3}}, "structure": {"cell": {"a": 11.061, "b": 11.122, "c": 5.176}, "sites": [["Sr", "4e", 0, 0.161, 0], ["Al", "4c", 0.25, 0.25, 0.4943], ["Al", "4d", 0.1461, 0, 0.5296], ["Al", "4e", 0, 0.3584, 0.4514], ["Cm", "4d", 0.3384, 0, 0.9776], ["O", "2a", 0, 0, 0.6494], ["O", "2b", 0, 0.5, 0.3007], ["O", "4d", 0.1547, 0, 0.1966], ["O", "4e", 0, 0.3695, 0.7868], ["O", "8f", 0.1259, 0.2911, 0.304], ["O", "8f", 0.2166, 0.1231, 0.6882]], "relaxed_in": "r²SCAN", "starting_structure": "a guess, made by putting other elements into another crystal's structure, with its cell estimated from like compounds, by learned potentials and a fit to DFT's volumes"}, "ground_state": {"method": "r²SCAN", "program": "our DFT code", "energy_above_hull_meV_per_atom": 3, "magnetic_order": "antiferromagnetic"}, "run_times": {"this_property": ["Our DFT code, r²SCAN single point with Bader charges (24 atoms, 128 k-points, spin-polarised): 1.8 min on 16 vCPUs (Intel Xeon)."]}}